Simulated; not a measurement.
{"series": "Interstitials diffusing along the coincidence interface of CoAl(110) with Si-terminated 3C-SiC(111)", "what_changes": "the moving element", "about": "These values are gathered from the members' own records, and the series may have further members that aren't given here. A pair of members is compared in the methods that have both. The methods disagree on it if two put it in opposite orders, each by more than any stated margin, and it's otherwise too close to tell if one is within that margin. Signs are counted likewise. A percentage is null where the mean size is within the margin. Agreement between methods doesn't show that they're right.", "quantities": [{"quantity": "migration barrier in the easiest direction, in eV", "methods_and_checks": ["r²SCAN forms and saddles in the DFT code, from a learned potential's search, with the other methods as single points on those structures, scaled to their own lattices. They're at 0 K, with one defect in a small periodic cell. Each migration barrier counts from the lowest state in its own cell, so an interface that binds the mover can have a higher one than the crystal and still carry more. A migration barrier leaves out the cost of forming the defect. Antisites weren't sought beside a guest, while one of the host's own defects stands for any small group that was found with that atom less or more. Guests weren't tried inside the liner or cap. This sort missed its lab check, of activation energies along wires' interfaces. Differences between liners or caps were off by 0.39 eV, or 128% of their measured size. Real liners and caps are often amorphous, and ours are crystals."], "members": [{"member": "O as an interstitial"}, {"member": "the Al interstitial"}, {"member": "the Co interstitial"}]}, {"quantity": "segregation energy of the lowest state, in eV (negative where it's bound)", "methods_and_checks": ["r²SCAN forms and saddles in the DFT code, from a learned potential's search, with the other methods as single points on those structures, scaled to their own lattices. They're at 0 K, with one defect in a small periodic cell. Each migration barrier counts from the lowest state in its own cell, so an interface that binds the mover can have a higher one than the crystal and still carry more. A migration barrier leaves out the cost of forming the defect. Antisites weren't sought beside a guest, while one of the host's own defects stands for any small group that was found with that atom less or more. Guests weren't tried inside the liner or cap. This sort missed its lab check, of activation energies along wires' interfaces. Differences between liners or caps were off by 0.39 eV, or 128% of their measured size. Real liners and caps are often amorphous, and ours are crystals."], "members": [{"member": "O as an interstitial"}, {"member": "the Al interstitial"}, {"member": "the Co interstitial"}]}, {"quantity": "migration barrier in the easiest direction less the perfect crystal's, in eV", "methods_and_checks": ["r²SCAN forms and saddles in the DFT code, from a learned potential's search, with the other methods as single points on those structures, scaled to their own lattices. They're at 0 K, with one defect in a small periodic cell. Each migration barrier counts from the lowest state in its own cell, so an interface that binds the mover can have a higher one than the crystal and still carry more. A migration barrier leaves out the cost of forming the defect. Antisites weren't sought beside a guest, while one of the host's own defects stands for any small group that was found with that atom less or more. Guests weren't tried inside the liner or cap. This sort missed its lab check, of activation energies along wires' interfaces. Differences between liners or caps were off by 0.39 eV, or 128% of their measured size. Real liners and caps are often amorphous, and ours are crystals."], "members": [{"member": "O as an interstitial"}, {"member": "the Al interstitial"}, {"member": "the Co interstitial"}]}, {"quantity": "activation energy of that mover's dilute flux in the easiest direction less the perfect crystal's, in eV (with the segregation energy counted)", "methods_and_checks": ["r²SCAN forms and saddles in the DFT code, from a learned potential's search, with the other methods as single points on those structures, scaled to their own lattices. They're at 0 K, with one defect in a small periodic cell. Each migration barrier counts from the lowest state in its own cell, so an interface that binds the mover can have a higher one than the crystal and still carry more. A migration barrier leaves out the cost of forming the defect. Antisites weren't sought beside a guest, while one of the host's own defects stands for any small group that was found with that atom less or more. Guests weren't tried inside the liner or cap. This sort missed its lab check, of activation energies along wires' interfaces. Differences between liners or caps were off by 0.39 eV, or 128% of their measured size. Real liners and caps are often amorphous, and ours are crystals."], "members": [{"member": "O as an interstitial"}, {"member": "the Al interstitial"}, {"member": "the Co interstitial"}]}]}